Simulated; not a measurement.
{"subject": "Diffusion of Ni along the Σ5 (210)[001] symmetric tilt boundary of Ag (fcc)", "series": ["Solutes and the host's own atoms diffusing along the Σ5 (210)[001] symmetric tilt boundary of Ag (fcc), in which the moving element changes", "Diffusion of Ni along grain boundaries of Ag (fcc), in which the boundary changes", "Diffusion of Ni along the Σ5 (210)[001] symmetric tilt boundary of metals, in which the host changes"], "method": "Plane-wave PAW r²SCAN, at a cutoff of 480 eV, with no spin–orbit coupling, zero-point energy, tunnelling or entropy. The periodic cell has 116 sites and one defect, 8.2 Å from its images. Its size is fixed, as are the atoms at its second boundary, 13.6 Å away. The perfect crystal's cell has 108 sites, and meshes that are about as dense. A learned potential proposed the defect's forms and the hops between them, some of several atoms at once, within about 4.5 Å of the boundary. An optimiser of ours then relaxed on r²SCAN's forces the forms that might be lowest, and the forms and saddles of the lowest routes, aiming at 0.03 eV/Å, on 5 k-points and with a Gaussian smearing of 0.25 eV. It passed by those of the host's hops that the potential, corrected by the case's DFT results, put about 0.3 eV or more under their route's top. For some lesser hop it found only a path that stays under the route's top, and no saddle. Hops in which atoms pass from site to site in a ring round the cell were left out. Each relaxed hop was traced from end to end, in steps that move no atom by more than about 1 Å, so a short one may have no points but its ends and its top. No frequencies were calculated. Each energy is a single point on 27 k-points, with a search for lower electronic states, extrapolated from a smearing of 0.15 eV. There the program solves a few k-points and interpolates to the rest, and the search's trials take a coarser mesh. The other methods are such single points on r²SCAN's deciding structures, on 27 k-points, scaled to their own volume of Ag: PBEsol (360 eV, lengths × 0.9869) and RPBE (360 eV, lengths × 1.0255). Lengths, charges and moments are r²SCAN's. A route is a chain of hops that carries Ni on without end, at least partly along the named direction, and its migration barrier is its highest point over that defect's lowest form. A guest and its vacancy or extra atom travel together, within about half the cell's width, so routes on which they part are left out. Each activation energy counts from the lowest state in its own cell, so where the boundary binds the mover it can have a higher one than the crystal and still carry more. An activation energy adds the cost of forming that defect from the lowest state of Ni in the same cell, with the host's atoms taken from or given to the perfect crystal.", "known_errors": "In random cases without a gap, a second search, twice as hard and on another potential, changed the easiest direction's value by 0.03 eV on average (2% of the mean value), and by over 0.1 eV in 4 of 32, and the other direction's by 0.02 eV on average (1% of the mean value), and by over 0.1 eV in 3 of 32. In tests, mostly of metals' grain boundaries, a new search in a cell of about twice the area changed the easiest direction's value by 0.15 eV on average (8% of the mean value), and by over 0.1 eV in 7 of 12, and the other direction's by 0.13 eV on average (6% of the mean value), and by over 0.1 eV in 3 of 11. One ordered boundary or interface at 0 K isn't a real one, which is more disordered and has many routes.", "lab_check": "This sort missed its lab check, of activation energies in metals. Differences between guests in one metal were off by 0.41 eV, or 148% of their measured size. Differences between metals' self-diffusion were off by 0.50 eV, or 54% of their measured size. Most guests' measurements are of the triple product, which includes segregation, and were compared with the route's top over the guest in the perfect crystal. The median of three of our higher-energy boundaries stood for a polycrystal. Each was taken in its easiest direction, though a real polycrystal needs the harder ones too.", "clean_boundary": {"method": "r²SCAN", "crystal": "fcc", "sigma": 5, "disorientation_deg": 36.87, "energy_J_m2": 0.581, "excess_volume_A": 0.32, "work_of_separation_J_m2": 1.65, "roomiest_hole_radius_A": 2.2, "roomiest_hole_radius_in_the_bulk_A": 2.05, "repeat_in_coincidence_cells": 4, "found_by": "A search of 2,314 trials on interatomic potentials, ranked by the learned PET-MAD, varied the grains' slide, the boundary's number of atoms and its repeat, at the crystal's composition. r²SCAN relaxed the lowest candidates, and this is the lowest of those that ended soundly, or the simplest that ties with it. Another form lies within 3% of its energy."}, "doubts": ["Some of these results are doubtful; see the notes after them."], "in_the_perfect_crystal": [{"defect": "Ni on a site", "searched": {"PET-MAD": {"starts": 5, "forms": 1}, "r²SCAN": {"forms": 1}}, "forms": [{"form": "A", "Ni": {"neighbours_A": {"Ag": [2.84, 2.84, 2.84, 2.84, 2.84, 2.84, 2.84, 2.84, 2.84, 2.84, 2.84, 2.84]}, "next_atom_beyond_those_A": 4.11, "Voronoi_volume_A3": 16.2, "from_the_nearest_Ag_site_A": 0.0, "Bader_charge_e": 0.05, "moment_muB": 0.0}, "over_the_lowest_form_eV": {"r²SCAN": 0.0}}], "lowest_form_over_the_lowest_state_of_Ni_here_eV": {"r²SCAN": 0.0, "PBEsol": 0.0, "RPBE": 0.0}}, {"defect": "Ni in place of Ag, with one Ag vacancy", "searched": {"PET-MAD": {"starts": 20, "forms": 4, "paths": 6}, "r²SCAN": {"forms": 4, "paths": 1}}, "forms": [{"form": "A", "Ni": {"neighbours_A": {"Ag": [2.82, 2.83, 2.83, 2.83, 2.83, 2.83, 2.83, 2.83, 2.85, 2.85, 2.86, 2.86]}, "next_atom_beyond_those_A": 4.11, "Voronoi_volume_A3": 16.2, "from_the_nearest_Ag_site_A": 0.02, "Bader_charge_e": 0.05, "moment_muB": -0.0}, "emptiest_Ag_site_before_it_was_emptied": {"neighbours_A": {"Ag": [2.9, 2.9, 2.9, 2.9, 2.9, 2.9, 2.9, 2.9, 2.9, 2.9, 2.9, 2.9]}, "next_atom_beyond_those_A": 4.11, "Voronoi_volume_A3": 17.3}, "nearest_atom_to_that_site_now_A": 2.85, "Ni_to_that_A": 4.08, "over_the_lowest_form_eV": {"r²SCAN": 0.0}}, {"form": "B", "Ni": {"neighbours_A": {"Ag": [2.83, 2.84, 2.84, 2.84, 2.84, 2.84, 2.84, 2.84, 2.84, 2.85, 2.85, 2.85]}, "next_atom_beyond_those_A": 4.1, "Voronoi_volume_A3": 16.2, "from_the_nearest_Ag_site_A": 0.02, "Bader_charge_e": 0.05, "moment_muB": -0.0}, "emptiest_Ag_site_before_it_was_emptied": {"neighbours_A": {"Ag": [2.9, 2.9, 2.9, 2.9, 2.9, 2.9, 2.9, 2.9, 2.9, 2.9, 2.9, 2.9]}, "next_atom_beyond_those_A": 4.11, "Voronoi_volume_A3": 17.3}, "nearest_atom_to_that_site_now_A": 2.85, "Ni_to_that_A": 5.01, "over_the_lowest_form_eV": {"r²SCAN": 0.03}}, {"form": "C", "Ni": {"neighbours_A": {"Ag": [2.84, 2.84, 2.84, 2.84, 2.84, 2.84, 2.84, 2.84, 2.84, 2.84, 2.85, 2.87]}, "next_atom_beyond_those_A": 4.1, "Voronoi_volume_A3": 16.2, "from_the_nearest_Ag_site_A": 0.01, "Bader_charge_e": 0.05, "moment_muB": -0.0}, "emptiest_Ag_site_before_it_was_emptied": {"neighbours_A": {"Ag": [2.9, 2.9, 2.9, 2.9, 2.9, 2.9, 2.9, 2.9, 2.9, 2.9, 2.9, 2.9]}, "next_atom_beyond_those_A": 4.11, "Voronoi_volume_A3": 17.3}, "nearest_atom_to_that_site_now_A": 2.85, "Ni_to_that_A": 5.81, "over_the_lowest_form_eV": {"r²SCAN": 0.05}}, {"form": "D", "Ni": {"neighbours_A": {"Ag": [2.78, 2.8, 2.8, 2.8, 2.8, 2.82, 2.82, 2.82, 2.82, 2.85, 2.85]}, "next_atom_beyond_those_A": 4.05, "Voronoi_volume_A3": 16.8, "from_the_nearest_Ag_site_A": 0.08, "Bader_charge_e": 0.04, "moment_muB": 0.0}, "emptiest_Ag_site_before_it_was_emptied": {"neighbours_A": {"Ag": [2.9, 2.9, 2.9, 2.9, 2.9, 2.9, 2.9, 2.9, 2.9, 2.9, 2.9, 2.9]}, "next_atom_beyond_those_A": 4.11, "Voronoi_volume_A3": 17.3}, "nearest_atom_to_that_site_now_A": 2.78, "Ni_to_that_A": 2.98, "over_the_lowest_form_eV": {"r²SCAN": 0.09}}], "lowest_form_over_the_lowest_state_of_Ni_here_eV": {"r²SCAN": 0.82, "PBEsol": 0.98, "RPBE": 0.64}, "main_hops": [{"hop": 1, "between_forms": ["D", "D"], "atoms_that_move_A": [["Ni", 3.07]], "Ni_at_the_top": {"neighbours_A": {"Ag": [2.58, 2.58, 2.58, 2.59, 3.07, 3.07, 3.11, 3.11]}, "next_atom_beyond_those_A": 3.8, "Voronoi_volume_A3": 20.6, "Bader_charge_e": 0.21, "moment_muB": 1.04}, "top_over_its_two_ends_eV": {"r²SCAN": [0.72, 0.72]}, "top_over_the_lowest_form_eV": {"r²SCAN": 0.82}}], "lowest_route_in_any_direction": {"hops_in_a_repeat": 4, "repeat_A": 2.9, "highest_hop": 1, "migration_barrier_eV": {"r²SCAN": 0.82, "PBEsol": 1.02, "RPBE": 0.82}}}, {"defect": "Ni as an interstitial, or on a site beside an interstitial Ag atom", "searched": {"PET-MAD": {"starts": 65, "forms": 6, "paths": 204}, "r²SCAN": {"forms": 1, "paths": 3, "further_tops_looked_at": 15}}, "forms": [{"form": "A", "Ni": {"neighbours_A": {"Ag": [2.32, 2.43, 2.44, 2.44, 2.44, 2.69, 3.05, 3.05, 3.07, 3.07]}, "next_atom_beyond_those_A": 4.03, "Voronoi_volume_A3": 13.8, "from_the_nearest_Ag_site_A": 1.37, "Bader_charge_e": 0.0, "moment_muB": -0.0}, "host_atoms_well_off_their_sites": 1, "over_the_lowest_form_eV": {"r²SCAN": 0.0}}], "lowest_form_over_the_lowest_state_of_Ni_here_eV": {"r²SCAN": 2.02, "PBEsol": 2.45, "RPBE": 1.74}, "main_hops": [{"hop": 1, "between_forms": ["A", "A"], "atoms_that_move_A": [["Ni", 2.9], ["Ag", 0.99], ["Ag", 0.98]], "Ni_at_the_top": {"neighbours_A": {"Ag": [2.29, 2.29, 2.56, 2.56, 2.57, 2.57]}, "next_atom_beyond_those_A": 3.12, "Voronoi_volume_A3": 14.0, "Bader_charge_e": 0.01, "moment_muB": -0.0}, "top_over_its_two_ends_eV": {"r²SCAN": [0.49, 0.49]}, "top_over_the_lowest_form_eV": {"r²SCAN": 0.49}}], "lowest_route_in_any_direction": {"hops_in_a_repeat": 1, "repeat_A": 2.9, "highest_hop": 1, "migration_barrier_eV": {"r²SCAN": 0.49, "PBEsol": 0.54, "RPBE": 0.45}}}], "at_the_boundary": [{"defect": "Ni on a site", "searched": {"PET-MAD": {"starts": 35, "forms": 21}, "r²SCAN": {"forms": 3}}, "forms": [{"form": "A", "Ni": {"height_A": 0.72, "neighbours_A": {"Ag": [2.57, 2.62, 2.62, 2.64, 2.64, 2.66, 2.66, 2.75, 2.76, 2.91]}, "next_atom_beyond_those_A": 3.76, "Voronoi_volume_A3": 14.6, "from_the_nearest_Ag_site_A": 0.21, "Bader_charge_e": 0.01, "moment_muB": 0.0}, "over_the_lowest_form_eV": {"r²SCAN": 0.0}}, {"form": "B", "Ni": {"height_A": 2.47, "neighbours_A": {"Ag": [2.61, 2.62, 2.66, 2.68, 2.69, 2.7, 2.81, 2.82, 2.83, 2.84]}, "next_atom_beyond_those_A": 3.5, "Voronoi_volume_A3": 15.5, "from_the_nearest_Ag_site_A": 0.02, "Bader_charge_e": 0.03, "moment_muB": -0.0}, "over_the_lowest_form_eV": {"r²SCAN": 0.1}}], "lowest_form_over_the_lowest_state_of_Ni_here_eV": {"r²SCAN": 0.0, "PBEsol": 0.0, "RPBE": 0.0}}, {"defect": "Ni in place of Ag, with one Ag vacancy", "searched": {"PET-MAD": {"starts": 292, "forms": 338, "paths": 862}, "r²SCAN": {"forms": 41, "paths": 27, "further_tops_looked_at": 21}}, "forms": [{"form": "A", "Ni": {"height_A": 0.81, "neighbours_A": {"Ag": [2.52, 2.52, 2.58, 2.59, 2.63, 2.63, 2.63, 2.84, 2.84, 3.09]}, "next_atom_beyond_those_A": 3.66, "Voronoi_volume_A3": 14.3, "from_the_nearest_Ag_site_A": 0.71, "Bader_charge_e": 0.01, "moment_muB": -0.0}, "emptiest_Ag_site_before_it_was_emptied": {"height_A": 0.56, "neighbours_A": {"Ag": [2.69, 2.73, 2.78, 2.78, 2.79, 2.79, 2.82, 2.86, 2.93, 2.93]}, "next_atom_beyond_those_A": 3.7, "Voronoi_volume_A3": 16.9}, "nearest_atom_to_that_site_now_A": 2.24, "Ni_to_that_A": 4.73, "host_atoms_well_off_their_sites": 1, "over_the_lowest_form_eV": {"r²SCAN": 0.0}}, {"form": "B", "Ni": {"height_A": 0.81, "neighbours_A": {"Ag": [2.52, 2.52, 2.59, 2.59, 2.63, 2.63, 2.63, 2.82, 2.83, 3.11]}, "next_atom_beyond_those_A": 3.65, "Voronoi_volume_A3": 14.3, "from_the_nearest_Ag_site_A": 0.43, "Bader_charge_e": 0.01, "moment_muB": 0.0}, "emptiest_Ag_site_before_it_was_emptied": {"height_A": 0.44, "neighbours_A": {"Ag": [2.7, 2.72, 2.78, 2.81, 2.85, 2.85, 2.85, 2.94, 3.01, 3.22, 3.32]}, "next_atom_beyond_those_A": 3.94, "Voronoi_volume_A3": 18.0}, "nearest_atom_to_that_site_now_A": 1.73, "Ni_to_that_A": 5.02, "host_atoms_well_off_their_sites": 1, "over_the_lowest_form_eV": {"r²SCAN": 0.01}}, {"form": "C", "Ni": {"height_A": 0.82, "neighbours_A": {"Ag": [2.51, 2.52, 2.59, 2.59, 2.63, 2.63, 2.63, 2.83, 2.83, 3.13]}, "next_atom_beyond_those_A": 3.65, "Voronoi_volume_A3": 14.3, "from_the_nearest_Ag_site_A": 1.98, "Bader_charge_e": 0.01, "moment_muB": 0.0}, "emptiest_Ag_site_before_it_was_emptied": {"height_A": 0.56, "neighbours_A": {"Ag": [2.69, 2.73, 2.78, 2.78, 2.79, 2.79, 2.82, 2.86, 2.93, 2.93]}, "next_atom_beyond_those_A": 3.7, "Voronoi_volume_A3": 16.9}, "nearest_atom_to_that_site_now_A": 2.13, "Ni_to_that_A": 4.12, "host_atoms_well_off_their_sites": 1, "over_the_lowest_form_eV": {"r²SCAN": 0.02}}, {"form": "D", "Ni": {"height_A": 0.7, "neighbours_A": {"Ag": [2.56, 2.6, 2.61, 2.63, 2.65, 2.7, 2.71, 2.73, 2.74, 2.83]}, "next_atom_beyond_those_A": 3.74, "Voronoi_volume_A3": 14.4, "from_the_nearest_Ag_site_A": 0.61, "Bader_charge_e": 0.01, "moment_muB": -0.0}, "emptiest_Ag_site_before_it_was_emptied": {"height_A": 0.44, "neighbours_A": {"Ag": [2.7, 2.72, 2.78, 2.81, 2.85, 2.85, 2.85, 2.94, 3.01, 3.22, 3.32]}, "next_atom_beyond_those_A": 3.94, "Voronoi_volume_A3": 18.0}, "nearest_atom_to_that_site_now_A": 2.35, "Ni_to_that_A": 5.82, "host_atoms_well_off_their_sites": 1, "over_the_lowest_form_eV": {"r²SCAN": 0.37}}, {"form": "E", "Ni": {"height_A": 0.49, "neighbours_A": {"Ag": [2.59, 2.7, 2.71, 2.72, 2.72, 2.74, 2.74, 2.79, 2.87, 2.87]}, "next_atom_beyond_those_A": 3.94, "Voronoi_volume_A3": 16.1, "from_the_nearest_Ag_site_A": 1.76, "Bader_charge_e": 0.03, "moment_muB": -0.0}, "emptiest_Ag_site_before_it_was_emptied": {"height_A": 0.44, "neighbours_A": {"Ag": [2.7, 2.72, 2.78, 2.81, 2.85, 2.85, 2.85, 2.94, 3.01, 3.22, 3.32]}, "next_atom_beyond_those_A": 3.94, "Voronoi_volume_A3": 18.0}, "nearest_atom_to_that_site_now_A": 1.79, "Ni_to_that_A": 1.79, "host_atoms_well_off_their_sites": 3, "over_the_lowest_form_eV": {"r²SCAN": 0.42}}, {"form": "F", "Ni": {"height_A": 0.57, "neighbours_A": {"Ag": [2.58, 2.58, 2.62, 2.62, 2.68, 2.76, 2.77, 2.77, 2.88, 2.95]}, "next_atom_beyond_those_A": 3.83, "Voronoi_volume_A3": 15.6, "from_the_nearest_Ag_site_A": 0.69, "Bader_charge_e": 0.02, "moment_muB": -0.0}, "emptiest_Ag_site_before_it_was_emptied": {"height_A": 0.56, "neighbours_A": {"Ag": [2.69, 2.73, 2.78, 2.78, 2.79, 2.79, 2.82, 2.86, 2.93, 2.93]}, "next_atom_beyond_those_A": 3.7, "Voronoi_volume_A3": 16.9}, "nearest_atom_to_that_site_now_A": 1.97, "Ni_to_that_A": 2.23, "host_atoms_well_off_their_sites": 5, "over_the_lowest_form_eV": {"r²SCAN": 0.49}}, {"form": "G", "Ni": {"height_A": 0.69, "neighbours_A": {"Ag": [2.61, 2.62, 2.62, 2.62, 2.63, 2.68, 2.69, 2.76, 2.76, 2.9]}, "next_atom_beyond_those_A": 3.7, "Voronoi_volume_A3": 14.7, "from_the_nearest_Ag_site_A": 0.62, "Bader_charge_e": 0.02, "moment_muB": -0.0}, "emptiest_Ag_site_before_it_was_emptied": {"height_A": 2.23, "neighbours_A": {"Ag": [2.79, 2.82, 2.83, 2.85, 2.86, 2.87, 2.88, 2.9, 2.91, 2.94, 3.01]}, "next_atom_beyond_those_A": 3.93, "Voronoi_volume_A3": 17.6}, "nearest_atom_to_that_site_now_A": 2.22, "Ni_to_that_A": 3.87, "host_atoms_well_off_their_sites": 3, "over_the_lowest_form_eV": {"r²SCAN": 0.55}}, {"form": "H", "Ni": {"height_A": 0.39, "neighbours_A": {"Ag": [2.71, 2.71, 2.74, 2.75, 2.79, 2.8, 2.81, 2.83, 2.84, 2.86]}, "next_atom_beyond_those_A": 3.58, "Voronoi_volume_A3": 16.9, "from_the_nearest_Ag_site_A": 1.26, "Bader_charge_e": 0.05, "moment_muB": -0.0}, "emptiest_Ag_site_before_it_was_emptied": {"height_A": 0.56, "neighbours_A": {"Ag": [2.69, 2.73, 2.78, 2.78, 2.79, 2.79, 2.82, 2.86, 2.93, 2.93]}, "next_atom_beyond_those_A": 3.7, "Voronoi_volume_A3": 16.9}, "nearest_atom_to_that_site_now_A": 1.75, "Ni_to_that_A": 1.75, "host_atoms_well_off_their_sites": 3, "over_the_lowest_form_eV": {"r²SCAN": 0.62}}], "main_hops": [{"hop": 1, "between_forms": ["D", "E"], "atoms_that_move_A": [["Ag", 2.41], ["Ni", 2.37], ["Ag", 2.22], ["Ag", 0.9]], "Ni_at_the_top": {"height_A": 0.47, "neighbours_A": {"Ag": [2.57, 2.57, 2.57, 2.65, 2.7, 2.77, 2.83, 2.89, 2.99, 3.18]}, "next_atom_beyond_those_A": 3.5, "Voronoi_volume_A3": 16.1, "Bader_charge_e": 0.03, "moment_muB": -0.0}, "top_over_its_two_ends_eV": {"r²SCAN": [0.35, 0.3]}, "top_over_the_lowest_form_eV": {"r²SCAN": 0.72}}, {"hop": 2, "between_forms": ["one that isn't listed", "one that isn't listed"], "atoms_that_move_A": [["Ag", 2.34], ["Ag", 1.87]], "Ag_at_the_top": {"height_A": 0.37, "neighbours_A": {"Ag": [2.63, 2.74, 2.75, 2.93, 3.12, 3.26, 3.28, 3.34]}, "next_atom_beyond_those_A": 3.43, "Voronoi_volume_A3": 22.2, "Bader_charge_e": 0.03, "moment_muB": -0.0}, "top_over_the_lowest_form_eV": {"r²SCAN": 0.74}}, {"hop": 3, "between_forms": ["one that isn't listed", "one that isn't listed"], "atoms_that_move_A": [["Ag", 2.34], ["Ag", 2.3], ["Ag", 1.86]], "Ag_at_the_top": {"height_A": 0.41, "neighbours_A": {"Ag": [2.64, 2.73, 2.76, 2.89, 3.06, 3.1, 3.22]}, "next_atom_beyond_those_A": 3.44, "Voronoi_volume_A3": 21.8, "Bader_charge_e": 0.02, "moment_muB": -0.0}, "top_over_the_lowest_form_eV": {"r²SCAN": 0.76}}, {"hop": 4, "between_forms": ["one that isn't listed", "one that isn't listed"], "atoms_that_move_A": [["Ag", 2.01], ["Ag", 1.17], ["Ag", 0.99]], "Ag_at_the_top": {"height_A": 0.01, "neighbours_A": {"Ag": [2.65, 2.67, 2.71, 2.76, 2.82, 2.84, 3.14, 3.16], "Ni": [3.09]}, "next_atom_beyond_those_A": 3.7, "Voronoi_volume_A3": 19.1, "Bader_charge_e": -0.01, "moment_muB": -0.0}, "top_over_the_lowest_form_eV": {"r²SCAN": 0.76}}, {"hop": 5, "between_forms": ["F", "G"], "atoms_that_move_A": [["Ag", 2.25], ["Ag", 2.2], ["Ag", 0.98]], "Ag_at_the_top": {"height_A": 1.64, "neighbours_A": {"Ag": [2.77, 2.81, 2.85, 2.85, 2.87, 2.93, 2.95, 3.11, 3.26, 3.28, 3.46]}, "next_atom_beyond_those_A": 3.69, "Voronoi_volume_A3": 19.8, "Bader_charge_e": 0.03, "moment_muB": 0.0}, "top_over_its_two_ends_eV": {"r²SCAN": [0.36, 0.29]}, "top_over_the_lowest_form_eV": {"r²SCAN": 0.84}}, {"hop": 6, "between_forms": ["one that isn't listed", "one that isn't listed"], "atoms_that_move_A": [["Ni", 1.49], ["Ag", 0.85]], "Ni_at_the_top": {"height_A": 0.95, "neighbours_A": {"Ag": [2.65, 2.71, 2.76, 2.77, 2.84, 2.89, 2.94, 2.98, 3.04, 3.17, 3.3]}, "next_atom_beyond_those_A": 3.48, "Voronoi_volume_A3": 18.2, "Bader_charge_e": 0.07, "moment_muB": -0.0}, "top_over_the_lowest_form_eV": {"r²SCAN": 0.88}}, {"hop": 7, "between_forms": ["A", "one that isn't listed"], "atoms_that_move_A": [["Ni", 2.7], ["Ag", 2.01]], "Ni_at_the_top": {"height_A": 1.1, "neighbours_A": {"Ag": [2.47, 2.49, 2.55, 2.6, 2.72, 2.74, 2.93]}, "next_atom_beyond_those_A": 3.17, "Voronoi_volume_A3": 17.2, "Bader_charge_e": 0.05, "moment_muB": 0.0}, "top_over_the_lowest_form_eV": {"r²SCAN": 0.89}}, {"hop": 8, "between_forms": ["H", "B"], "atoms_that_move_A": [["Ag", 2.39], ["Ni", 2.13], ["Ag", 1.21]], "Ni_at_the_top": {"height_A": 0.71, "neighbours_A": {"Ag": [2.57, 2.61, 2.62, 2.66, 2.75, 2.79, 2.82, 2.91, 3.1, 3.16]}, "next_atom_beyond_those_A": 3.29, "Voronoi_volume_A3": 16.4, "Bader_charge_e": 0.05, "moment_muB": -0.0}, "top_over_its_two_ends_eV": {"r²SCAN": [0.28, 0.89]}, "top_over_the_lowest_form_eV": {"r²SCAN": 0.9}}, {"hop": 9, "between_forms": ["one that isn't listed", "one that isn't listed"], "atoms_that_move_A": [["Ag", 2.15]], "Ag_at_the_top": {"height_A": 0.13, "neighbours_A": {"Ag": [2.68, 2.69, 2.7, 2.7, 2.81], "Ni": [2.85]}, "next_atom_beyond_those_A": 3.14, "Voronoi_volume_A3": 19.4, "Bader_charge_e": -0.01, "moment_muB": -0.0}, "top_over_the_lowest_form_eV": {"r²SCAN": 0.93}}], "lowest_route_along_[001]": {"highest_hop": 5, "migration_barrier_eV": {"r²SCAN": 0.84, "PBEsol": 0.98, "RPBE": 0.74}}, "lowest_route_along_[1-20]": {"highest_hop": 9, "migration_barrier_eV": {"r²SCAN": 0.93, "PBEsol": 1.05, "RPBE": 0.82}}}, {"defect": "Ni as an interstitial, or on a site beside an interstitial Ag atom", "searched": {"PET-MAD": {"starts": 258, "forms": 142, "paths": 1147}, "r²SCAN": {"forms": 28, "paths": 12, "further_tops_looked_at": 24}}, "forms": [{"form": "A", "Ni": {"height_A": 1.02, "neighbours_A": {"Ag": [2.47, 2.52, 2.52, 2.63, 2.64, 2.64, 2.67, 2.68, 2.68]}, "next_atom_beyond_those_A": 3.26, "Voronoi_volume_A3": 13.9, "from_the_nearest_Ag_site_A": 0.96, "Bader_charge_e": 0.0, "moment_muB": 0.0}, "Ag_atom_farthest_off_a_site": {"height_A": 0.67, "neighbours_A": {"Ni": [2.52], "Ag": [2.68, 2.71, 2.75, 2.78, 2.8, 2.92, 2.92, 3.02, 3.03, 3.04]}, "next_atom_beyond_those_A": 3.6, "Voronoi_volume_A3": 16.5, "from_the_nearest_Ag_site_A": 1.66}, "Ni_to_that_A": 2.52, "host_atoms_well_off_their_sites": 3, "over_the_lowest_form_eV": {"r²SCAN": 0.0}}, {"form": "B", "Ni": {"height_A": 1.05, "neighbours_A": {"Ag": [2.47, 2.53, 2.53, 2.62, 2.64, 2.64, 2.67, 2.68, 2.69]}, "next_atom_beyond_those_A": 3.21, "Voronoi_volume_A3": 13.9, "from_the_nearest_Ag_site_A": 2.06, "Bader_charge_e": 0.0, "moment_muB": 0.0}, "over_the_lowest_form_eV": {"r²SCAN": 0.0}}, {"form": "C", "Ni": {"height_A": 0.88, "neighbours_A": {"Ag": [2.53, 2.54, 2.56, 2.6, 2.62, 2.63, 2.63, 2.63, 2.73]}, "next_atom_beyond_those_A": 3.44, "Voronoi_volume_A3": 14.0, "from_the_nearest_Ag_site_A": 0.41, "Bader_charge_e": -0.0, "moment_muB": -0.0}, "Ag_atom_farthest_off_a_site": {"height_A": 0.92, "neighbours_A": {"Ag": [2.62, 2.68, 2.69, 2.7, 2.77, 2.78, 2.8, 2.82, 2.92]}, "next_atom_beyond_those_A": 3.41, "Voronoi_volume_A3": 16.5, "from_the_nearest_Ag_site_A": 2.1}, "Ni_to_that_A": 4.1, "host_atoms_well_off_their_sites": 3, "over_the_lowest_form_eV": {"r²SCAN": 0.05}}, {"form": "D", "Ni": {"height_A": 0.81, "neighbours_A": {"Ag": [2.5, 2.53, 2.55, 2.6, 2.62, 2.73, 2.76, 2.81, 2.83]}, "next_atom_beyond_those_A": 3.24, "Voronoi_volume_A3": 15.0, "from_the_nearest_Ag_site_A": 1.37, "Bader_charge_e": 0.03, "moment_muB": -0.0}, "host_atoms_well_off_their_sites": 4, "over_the_lowest_form_eV": {"r²SCAN": 0.17}}, {"form": "E", "Ni": {"height_A": 0.81, "neighbours_A": {"Ag": [2.5, 2.53, 2.56, 2.6, 2.62, 2.73, 2.76, 2.81, 2.83]}, "next_atom_beyond_those_A": 3.25, "Voronoi_volume_A3": 15.0, "from_the_nearest_Ag_site_A": 1.37, "Bader_charge_e": 0.03, "moment_muB": -0.0}, "host_atoms_well_off_their_sites": 4, "over_the_lowest_form_eV": {"r²SCAN": 0.19}}, {"form": "F", "Ni": {"height_A": 0.88, "neighbours_A": {"Ag": [2.5, 2.51, 2.55, 2.58, 2.6, 2.62, 2.64, 2.94]}, "next_atom_beyond_those_A": 3.28, "Voronoi_volume_A3": 15.1, "from_the_nearest_Ag_site_A": 1.82, "Bader_charge_e": 0.02, "moment_muB": -0.0}, "host_atoms_well_off_their_sites": 1, "over_the_lowest_form_eV": {"r²SCAN": 0.32}}], "lowest_form_over_the_lowest_state_of_Ni_here_eV": {"r²SCAN": 0.14, "PBEsol": 0.2, "RPBE": 0.13}, "main_hops": [{"hop": 1, "between_forms": ["F", "A"], "atoms_that_move_A": [["Ni", 3.96], ["Ag", 1.23], ["Ag", 1.15]], "Ni_at_the_top": {"height_A": 0.08, "neighbours_A": {"Ag": [2.4, 2.54, 2.54, 2.58, 2.63, 2.63, 2.9, 2.91]}, "next_atom_beyond_those_A": 3.55, "Voronoi_volume_A3": 16.1, "Bader_charge_e": 0.03, "moment_muB": -0.0}, "top_over_its_two_ends_eV": {"r²SCAN": [0.47, 0.8]}, "top_over_the_lowest_form_eV": {"r²SCAN": 0.8}}, {"hop": 2, "between_forms": ["E", "D"], "atoms_that_move_A": [["Ag", 1.95], ["Ag", 1.95], ["Ag", 1.68], ["Ag", 1.67], ["Ni", 1.37], ["Ag", 1.2], ["Ag", 1.16], ["Ag", 1.15], ["Ag", 1.09]], "Ni_at_the_top": {"height_A": 0.6, "neighbours_A": {"Ag": [2.42, 2.43, 2.5, 2.51, 2.54, 2.57, 2.91, 3.01, 3.11]}, "next_atom_beyond_those_A": 3.71, "Voronoi_volume_A3": 14.7, "Bader_charge_e": 0.03, "moment_muB": -0.0}, "top_over_its_two_ends_eV": {"r²SCAN": [0.71, 0.73]}, "top_over_the_lowest_form_eV": {"r²SCAN": 0.9}}], "lowest_route_along_[001]": {"hops_in_a_repeat": 11, "repeat_A": {"[001]": 8.21, "[1-20]": 0.0}, "highest_hop": 2, "migration_barrier_eV": {"r²SCAN": 0.9, "PBEsol": 1.0, "RPBE": 0.81}}, "lowest_route_along_[1-20]": {"hops_in_a_repeat": 6, "repeat_A": {"[001]": 0.0, "[1-20]": 9.18}, "highest_hop": 1, "migration_barrier_eV": {"r²SCAN": 0.8, "PBEsol": 0.89, "RPBE": 0.7}}}], "result": {"in the perfect crystal": {"carried_in_r²SCAN_by": "Ni in place of Ag, with one Ag vacancy", "activation_energy_eV": {"r²SCAN": 1.64, "PBEsol": 2.0, "RPBE": 1.46}}, "along [001]": {"carried_in_r²SCAN_by": "Ni in place of Ag, with one Ag vacancy"}, "along [1-20]": {"carried_in_r²SCAN_by": "Ni as an interstitial, or on a site beside an interstitial Ag atom", "activation_energy_eV": {"r²SCAN": 0.94, "PBEsol": 1.09, "RPBE": 0.83}}, "segregation_energy_eV_negative_if_bound": {"r²SCAN": -0.29, "PBEsol": -0.29, "RPBE": -0.26}, "easiest_top_over_the_lowest_state_in_the_perfect_crystal_eV": {"r²SCAN": 0.64, "PBEsol": 0.77, "RPBE": 0.52}, "easiest_direction_less_the_perfect_crystal_eV": {"r²SCAN": -0.7, "PBEsol": -0.94, "RPBE": -0.67}, "with_the_segregation_energy_counted": {"about": "That difference plus the segregation energy is the change in the activation energy of the flux of Ni, while it's dilute and in equilibrium with the perfect crystal. A strongly bound one soon fills its sites, and then gains less.", "easiest_direction_less_the_perfect_crystal_eV": {"r²SCAN": -0.99, "PBEsol": -1.23, "RPBE": -0.93}, "agreement": "The methods agree on the sign. In r²SCAN, PBEsol and RPBE that flux has a lower activation energy along the boundary. They span 0.30 eV, or 24% of the largest."}, "log10_rates": {"about": "The common logarithm of (kT/h) exp(−E/kT), per second, with that activation energy as E. The prefactor is assumed, and entropies and correlation are left out, so it may be off by a few powers of ten.", "at_100_C": {"easiest direction": {"r²SCAN": 0.2, "PBEsol": -1.4, "RPBE": 2.2, "spread": 3.6}, "perfect crystal": {"r²SCAN": -9.3, "PBEsol": -14.1, "RPBE": -6.8, "spread": 7.3}}, "at_400_C": {"easiest direction": {"r²SCAN": 6.1, "PBEsol": 5.2, "RPBE": 7.2, "spread": 2.0}, "perfect crystal": {"r²SCAN": 0.9, "PBEsol": -1.8, "RPBE": 2.2, "spread": 4.0}}}}, "structures": {"of": "Ni as an interstitial, or on a site beside an interstitial Ag atom, at the boundary, relaxed in r²SCAN", "cell_A": [[8.2101, 0.0, 0.0], [0.0, 9.1792, 0.0], [0.0, 0.0, 27.2499]], "boundary_at_z_A": 13.62, "symbols": "Ag Ag Ag Ag Ag Ag Ag Ag Ag Ag Ag Ag Ag Ag Ag Ag Ag Ag Ag Ag Ag Ag Ag Ag Ag Ag Ag Ag Ag Ag Ag Ag Ag Ag Ag Ag Ag Ag Ag Ag Ag Ag Ag Ag Ag Ag Ag Ag Ag Ag Ag Ag Ag Ag Ag Ag Ag Ag Ag Ag Ag Ag Ag Ag Ag Ag Ag Ag Ag Ag Ag Ag Ag Ag Ag Ag Ag Ag Ag Ag Ag Ag Ag Ag Ag Ag Ag Ag Ag Ag Ag Ag Ag Ag Ag Ag Ag Ag Ag Ag Ag Ag Ag Ag Ag Ag Ag Ag Ag Ag Ag Ag Ag Ag Ag Ag Ni", "lowest_form_A": [[0.47, 8.31, 0.43], [5.67, 8.31, 0.44], [3.07, 3.77, 0.56], [7.18, 5.92, 0.77], [3.08, 6.4, 1.29], [1.12, 1.72, 1.3], [5.04, 1.73, 1.3], [5.04, 6.32, 25.95], [1.12, 6.31, 25.95], [3.08, 1.81, 25.96], [7.18, 1.33, 26.48], [3.07, 8.36, 26.69], [5.67, 3.72, 26.81], [0.47, 3.72, 26.82], [3.08, 9.09, 2.19], [5.16, 4.58, 2.23], [1.0, 4.58, 2.23], [7.18, 0.15, 2.42], [0.96, 7.32, 3.05], [7.18, 2.82, 3.07], [5.19, 7.32, 3.05], [3.08, 2.73, 3.17], [7.18, 5.52, 4.0], [3.08, 5.5, 4.02], [1.07, 0.92, 4.08], [5.08, 0.92, 4.08], [5.14, 3.67, 4.98], [3.08, 8.24, 4.92], [1.01, 3.66, 4.98], [7.18, 8.26, 4.97], [1.03, 6.42, 5.83], [5.12, 6.42, 5.83], [7.18, 1.83, 5.87], [3.08, 1.84, 5.92], [3.08, 4.56, 6.78], [7.18, 4.59, 6.8], [1.04, 9.18, 6.79], [5.11, 9.18, 6.78], [5.13, 2.73, 7.76], [3.08, 7.34, 7.66], [1.02, 2.73, 7.76], [7.18, 7.36, 7.62], [1.07, 5.47, 8.57], [5.08, 5.48, 8.57], [7.18, 0.9, 8.62], [3.08, 0.95, 8.67], [3.08, 3.65, 9.64], [7.18, 3.63, 9.56], [5.07, 8.26, 9.51], [1.08, 8.26, 9.51], [5.22, 1.84, 10.58], [3.08, 6.46, 10.4], [0.94, 1.84, 10.57], [7.18, 6.39, 10.17], [0.92, 4.61, 11.39], [7.18, -0.24, 11.21], [3.08, 0.08, 11.41], [5.24, 4.61, 11.39], [3.07, 2.74, 12.34], [7.18, 3.35, 13.09], [5.01, 7.46, 12.36], [1.15, 7.46, 12.38], [5.73, 0.86, 13.22], [3.08, 5.4, 12.93], [8.98, 5.47, 14.3], [8.64, 0.87, 13.21], [3.08, 0.75, 14.16], [5.38, 5.46, 14.29], [1.15, 2.79, 14.98], [5.01, 2.79, 14.97], [7.19, 7.75, 14.55], [3.08, 7.3, 14.95], [5.14, -0.03, 15.89], [3.08, 4.64, 15.88], [7.18, 4.47, 16.06], [1.02, 9.15, 15.88], [7.18, 1.76, 16.68], [0.99, 6.45, 16.86], [3.08, 1.81, 16.83], [5.17, 6.45, 16.86], [1.06, 3.65, 17.73], [5.1, 3.66, 17.73], [7.18, 8.25, 17.68], [3.08, 8.25, 17.72], [3.08, 5.51, 18.65], [5.15, 0.9, 18.63], [7.18, 5.51, 18.7], [1.01, 0.9, 18.63], [7.19, 2.73, 19.49], [3.08, 2.73, 19.56], [1.01, 7.35, 19.57], [5.14, 7.35, 19.57], [5.12, 4.57, 20.46], [1.04, 4.58, 20.46], [7.18, 0.0, 20.48], [3.08, -0.0, 20.47], [3.08, 6.43, 21.36], [5.14, 1.83, 21.39], [7.18, 6.42, 21.43], [1.02, 1.83, 21.39], [7.18, 3.64, 22.23], [3.08, 3.64, 22.3], [1.01, 8.27, 22.31], [5.14, 8.27, 22.31], [5.08, 5.5, 23.18], [1.08, 5.5, 23.18], [3.08, 0.93, 23.23], [7.18, 0.94, 23.26], [3.08, 7.32, 24.09], [5.19, 2.73, 24.18], [7.18, 7.41, 24.22], [0.97, 2.74, 24.18], [7.18, 4.72, 24.81], [1.0, 9.18, 25.03], [5.15, 9.18, 25.03], [3.08, 4.5, 25.06], [-1.02, 5.98, 12.6]], "top_of_the_easiest_route_A": [[0.47, 8.31, 0.43], [5.67, 8.31, 0.44], [3.07, 3.77, 0.56], [7.18, 5.92, 0.77], [3.08, 6.4, 1.29], [1.12, 1.72, 1.3], [5.04, 1.73, 1.3], [5.04, 6.32, 25.95], [1.12, 6.31, 25.95], [3.08, 1.81, 25.96], [7.18, 1.33, 26.48], [3.07, 8.36, 26.69], [5.67, 3.72, 26.81], [0.47, 3.72, 26.82], [3.08, 9.09, 2.19], [5.15, 4.6, 2.21], [1.01, 4.61, 2.21], [7.18, 0.14, 2.43], [0.97, 7.34, 3.06], [7.19, 2.84, 3.01], [5.19, 7.34, 3.07], [3.08, 2.75, 3.16], [7.18, 5.55, 3.98], [3.08, 5.54, 4.02], [1.08, 0.94, 4.07], [5.08, 0.94, 4.07], [5.14, 3.71, 4.93], [3.08, 8.26, 4.94], [1.02, 3.71, 4.93], [7.18, 8.26, 5.02], [1.02, 6.45, 5.86], [5.14, 6.45, 5.86], [7.18, 1.88, 5.79], [3.08, 1.88, 5.88], [3.08, 4.63, 6.77], [7.18, 4.63, 6.76], [1.04, 9.21, 6.78], [5.12, 9.2, 6.78], [5.13, 2.81, 7.66], [3.08, 7.36, 7.68], [1.02, 2.81, 7.66], [7.18, 7.38, 7.76], [1.0, 5.54, 8.63], [5.15, 5.54, 8.63], [7.18, 1.0, 8.5], [3.08, 0.97, 8.6], [3.08, 3.73, 9.53], [7.18, 3.72, 9.56], [5.08, 8.29, 9.52], [1.07, 8.29, 9.52], [5.14, 1.93, 10.36], [3.08, 6.49, 10.42], [1.02, 1.93, 10.36], [7.18, 6.44, 10.58], [0.98, 4.61, 11.36], [7.18, 0.02, 11.08], [3.08, 0.1, 11.39], [5.18, 4.6, 11.36], [3.07, 2.77, 12.33], [7.19, 3.25, 12.87], [5.07, 7.46, 12.34], [1.09, 7.45, 12.34], [5.45, 1.03, 12.94], [3.08, 5.44, 12.98], [8.92, 1.03, 12.94], [3.08, 0.76, 14.24], [5.58, 5.33, 14.06], [1.06, 2.72, 15.01], [5.11, 2.72, 15.01], [7.18, 7.02, 15.47], [3.08, 7.28, 14.95], [5.3, -0.13, 15.68], [3.08, 4.53, 15.75], [7.19, 4.33, 16.09], [0.86, 9.05, 15.68], [7.18, 1.67, 16.78], [1.16, 6.3, 16.87], [3.08, 1.74, 16.82], [5.0, 6.3, 16.87], [1.09, 3.57, 17.75], [5.07, 3.57, 17.75], [7.18, 8.23, 17.87], [3.08, 8.23, 17.67], [3.08, 5.42, 18.69], [5.12, 0.84, 18.62], [7.18, 5.47, 18.66], [1.04, 0.84, 18.62], [7.19, 2.68, 19.51], [3.08, 2.66, 19.59], [1.04, 7.29, 19.58], [5.11, 7.29, 19.58], [5.14, 4.53, 20.47], [1.02, 4.53, 20.47], [7.18, -0.03, 20.52], [3.08, -0.05, 20.48], [3.08, 6.38, 21.38], [5.14, 1.79, 21.4], [7.18, 6.39, 21.42], [1.02, 1.79, 21.4], [7.19, 3.61, 22.24], [3.08, 3.61, 22.31], [1.02, 8.23, 22.32], [5.14, 8.23, 22.32], [5.08, 5.48, 23.18], [1.07, 5.48, 23.18], [3.08, 0.9, 23.23], [7.18, 0.92, 23.28], [3.08, 7.3, 24.1], [5.18, 2.72, 24.19], [7.18, 7.39, 24.21], [0.97, 2.72, 24.19], [7.18, 4.71, 24.81], [1.0, 9.17, 25.03], [5.15, 9.17, 25.04], [3.08, 4.49, 25.06], [8.79, 5.33, 14.06], [7.18, 8.45, 13.55]]}, "notes_on_the_results": {"doubts": ["For Ni in place of Ag, with one Ag vacancy, at the boundary: in its lowest form the two sides have sheared by 0.4 Å, which one defect couldn't do to a wide boundary, so its energy depends on the cell's coverage.", "For Ni as an interstitial, or on a site beside an interstitial Ag atom, at the boundary: in this narrow cell it can travel through its periodic image, by a closed row of displaced atoms or by leaving a part of itself behind, which is no lone defect's route. Such forms, and the hops whose proposed paths do so, were set aside. ", "For Ni as an interstitial, or on a site beside an interstitial Ag atom, at the boundary: its highest hop along [001] moves 9 atoms at once, by 13.2 Å in all, in a cell only 8.2 Å wide, so its barrier may depend on that width.", "For Ni as an interstitial, or on a site beside an interstitial Ag atom, at the boundary: its highest hop along [1-20] moves 3 atoms at once, by 6.3 Å in all, in a cell only 8.2 Å wide, so its barrier may depend on that width."]}, "run_times": ["search for forms and paths on the learned potential PET-MAD, 36 runs (107 to 117 atoms): 1 to 4,215 s each on 8 vCPUs (AMD EPYC, Intel Xeon).", "search for forms and paths on the learned potential PET-MAD, 3 runs (115 to 117 atoms): 1,442 to 7,256 s each on 16 vCPUs (AMD EPYC, Intel Xeon).", "r²SCAN relaxations of forms, paths and saddles in the DFT code, 177 runs (107 to 117 atoms): 135 to 18,090 s each on 16 vCPUs (AMD EPYC, AMD EPYC 9755, Intel Xeon, Intel Xeon 6975P-C, Intel Xeon Platinum 8259CL, Intel Xeon Platinum 8488C).", "r²SCAN single point, with a search for lower electronic states, in the DFT code, 28 runs (107 to 117 atoms): 36 to 136 s each on one H100.", "PBEsol stresses of the perfect crystal, for its lattice, in the DFT code (1 atoms): 7 s on 16 vCPUs (AMD EPYC).", "PBEsol single point, with a search for lower electronic states, in the DFT code, 12 runs (107 to 117 atoms): 18 to 35 s each on one H100.", "RPBE stresses of the perfect crystal, for its lattice, in the DFT code (1 atoms): 5 s on 16 vCPUs (AMD EPYC).", "RPBE single point, with a search for lower electronic states, in the DFT code, 10 runs (115 to 117 atoms): 23 to 30 s each on one H100.", "r²SCAN single point, with a search for lower electronic states, in the DFT code, 8 runs (107 to 116 atoms): 36 to 45 s each on one H200.", "PBEsol single point, with a search for lower electronic states, in the DFT code, 6 runs (107 to 116 atoms): 17 to 26 s each on one H200.", "RPBE single point, with a search for lower electronic states, in the DFT code, 8 runs (107 to 116 atoms): 14 to 25 s each on one H200.", "r²SCAN single point, with a search for lower electronic states, in the DFT code (108 atoms): 256 s on 16 vCPUs (AMD EPYC)."]}